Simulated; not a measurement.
{"material": "Pm-3m Sr₃BiN(110) on Pnma Sb₂S₃(101)", "family": "junctions of semiconductors and insulators", "design": {"substrate": "Sb2S3", "film": "Sr3BiN", "fit": 1}, "method": "One abrupt interface between two stoichiometric slabs in vacuum, at 0 K, with the film strained to the substrate. Indices are on the axes of each space group's standard setting. Each crystal was relaxed beforehand in r²SCAN+rVV10 in VASP. The learned potential PET-MAD ranked its faces and endings, and with D3 chose the arrangement, and but for magnetic metals and some other magnets set the film's thinning and inner displacements and each slab's far face, which DFT holds as they are. r²SCAN+rVV10 in our DFT code (PAW, 480 eV, dipole correction) relaxed up to 6 Å on each side of the interface, and the same atoms of each slab alone, for up to three pairs of endings. The values are those of the pair with the highest work of separation less the cost of its two cuts, which is the potential's less what the bare slabs gain in DFT. Band edges are those of the unstrained bulk crystals in HSE06, plus any spin–orbit shift, lined up by the atoms' potentials in each slab's middle, and followed to the interface along any field there. The spin–orbit shifts of Sr₃BiN are HSE06's own, on that build. They're how far the whole zone's edges move, against the mean potential, when the coupling is turned on. The spin–orbit shifts of Sb₂S₃ are from r²SCAN in VASP.", "check_against_measurements": {"summary": "The valence offsets were compared with published measurements on 103 pairs, whatever face was measured, and the conduction offsets on 40, many of them derived from measured gaps. They were 0.91 and 0.93 eV off (root mean square). Half of the valence offsets were within 0.38 eV, but 19 missed by over 1 eV, and the worst by 3.9 eV. Sorted afterwards, those with a face that is said to be made neutral by a partly filled plane, or with a warning of a field, did no better than predicting no change, and those with a gap of over 6 eV were about 1.2 eV off. The work and the dipole are unchecked. About a fifth of the library was added after this comparison: most of its magnets, ordered alloys and semimetals, every crystal of over 24 atoms, and those with Pr, Nd or a noble gas.", "properties": {"valence offset": {"bar": "missed, with a mean error in a change of 0.92 eV, against a bar of 0.35 and 1.76 for predicting no change", "least_change_taken_as_resolved": "0.95 eV"}, "conduction offset": {"bar": "missed, with a mean error in a change of 0.70 eV, against a bar of 0.35 and 1.42 for predicting no change", "least_change_taken_as_resolved": "0.95 eV"}}}, "warnings": ["Nothing tests how far the two crystals would react in time, or whether this interface could be grown. Other faces, endings or oxygen contents can give very different values."], "caution": "Some of these results are doubtful; see the notes after them.", "substrate": {"formula": "Sb2S3", "space_group": "Pnma", "lattice_lengths_A": [11.443, 3.839, 11.22], "face": "(101)", "cells_in_the_ending": 1, "outer_planes_before_relaxing": "S, S at 1.3 Å, Sb at 1.7 Å, SbS at 2.1 Å", "on_the_relaxed_bare_face": "each element's outermost atom lies at a depth of 0.0 Å for S and 1.6 Å for Sb", "hse06_gap_eV": 1.78, "r2scan_rvv10_gap_without_spin_orbit_coupling_eV": 1.47, "spin_orbit_coupling_included": true, "bare_ionisation_energy_eV": 6.26, "bare_electron_affinity_eV": 4.47}, "film": {"formula": "Sr3BiN", "space_group": "Pm-3m", "lattice_lengths_A": [5.209, 5.209, 5.209], "face": "(110)", "cells_in_the_ending": 1, "outer_planes_before_relaxing": "Sr, SrBiN at 1.8 Å (the cut goes through a plane of Sr₂, and leaves it partly filled, with Sr)", "on_the_relaxed_bare_face": "each element's outermost atom lies at a depth of 0.0 Å for Sr, 1.4 Å for N and 1.5 Å for Bi", "note": "The lattice lengths are the unstrained crystal's, and the bare levels the strained film's.", "hse06_gap_eV": 0.58, "r2scan_rvv10_gap_without_spin_orbit_coupling_eV": 0.55, "spin_orbit_coupling_included": true, "bare_ionisation_energy_eV": 2.03, "bare_electron_affinity_eV": 1.45}, "fit": "3 cells of Sr₃BiN(110) on 2 of Sb₂S₃(101), with [1-10] along [010], in 123.0 Å² and 210 atoms; the film is strained by +4.2% and +2.5% in the plane and −1.3% along its normal", "values": {"valence_offset_eV": 1.84, "conduction_offset_eV": 0.63, "work_of_separation_J_per_m2": 0.68, "shortest_distance_across_A": 2.96, "interface_dipole_eV": -2.39, "alignment": "a broken gap (type III), with the lower conduction edge in Sb₂S₃ and the higher valence edge in Sr₃BiN"}, "standard_errors": {"valence_offset_eV": 0.2, "conduction_offset_eV": 0.2, "interface_dipole_eV": 0.2}, "definitions": {"valence_offset_eV": "The film's valence edge less the substrate's.", "conduction_offset_eV": "The film's conduction edge less the substrate's.", "work_of_separation_J_per_m2": "The energy to part the interface into two relaxed slabs, with the film still strained.", "shortest_distance_across_A": "The shortest distance between an atom of the substrate and one of the film.", "interface_dipole_eV": "How far joining raises the film's levels against the substrate's, from where a common vacuum level puts them.", "standard_errors": "Rough allowances for tied endings, a field in a slab, charge in r²SCAN's bands or a semimetal's gap on the k-mesh. They aren't statistical, and leave out the method's own error."}, "search": ["the learned potential PET-MAD, with D3's dispersion, relaxed 32 placings, and has a work of separation of 0.74 J/m² for this one", "Sb₂S₃ ends, before relaxing and in one cell of its face, in S, S at 1.3 Å, Sb at 1.7 Å, SbS at 2.1 Å", "Sr₃BiN ends, before relaxing and in one cell of its face, in Sr, SrBiN at 1.8 Å (the cut goes through a plane of Sr₂, and leaves it partly filled, with Sr)"], "other_endings": [], "bonding": "shortest distance across 2.96 Å (Sr–S, the film's atom first); contacts within 1.17 times their covalent radii and 0.7 Å of both atoms' shortest: Sr–S 8.9 per nm² at 2.96–3.45 Å, Sr–Sb 0.8 per nm² at 3.33 Å", "structure": {"cell_A": [[7.678, 0.0, 0.0], [0.0, 16.026, 0.0], [0.0, 0.0, 60.48]], "symbols": "S S Sb S Sb Sb S Sb S S S S Sb S Sb Sb S Sb S S S S Sb S Sb Sb S Sb S S S S Sb S Sb Sb S Sb S S S S Sb S Sb Sb S Sb S S S S Sb S Sb Sb S Sb S S S S Sb S Sb Sb S Sb S S S S Sb S Sb Sb S Sb S S S S Sb S Sb Sb S Sb S S S S Sb S Sb Sb S Sb S S S S Sb S Sb Sb S Sb S S S S Sb S Sb Sb S Sb S S Sr Sr Bi N Sr Sr Sr Bi N Sr Sr Sr Bi N Sr Sr Sr Bi N Sr Sr Sr Bi N Sr Sr Sr Bi N Sr Sr Sr Bi N Sr Sr Sr Bi N Sr Sr Sr Bi N Sr Sr Sr Bi N Sr Sr Sr Bi N Sr Sr Sr Bi N Sr Sr Sr Bi N Sr Sr Sr Bi N Sr Sr Sr Bi N Sr Sr Sr Bi N Sr Sr Sr Bi N Sr Sr Sr Bi N Sr", "substrate_atoms": 120, "positions_from_the_learned_potential_A": [[2.88, 14.32, 6.79], [0.96, 11.51, 8.11], [0.96, 14.0, 8.37], [0.95, 8.05, 8.51], [2.87, 6.46, 8.86], [2.89, 10.73, 9.8], [0.96, 4.13, 9.88], [2.88, 2.11, 10.36], [2.88, 12.97, 10.76], [0.96, 0.45, 11.15], [2.87, 6.79, 11.32], [0.96, 10.22, 11.89], [0.95, 5.09, 12.14], [2.88, 3.07, 12.62], [0.96, 12.54, 12.72], [0.96, 0.81, 13.66], [2.88, 15.17, 13.8], [2.88, 9.3, 14.12], [2.88, 11.8, 14.44], [2.88, 6.21, 14.77], [0.96, 9.19, 15.79], [0.96, 3.59, 16.11], [0.96, 6.1, 16.44], [0.96, 0.22, 16.76], [2.88, 14.58, 16.9], [2.88, 2.83, 17.82], [0.96, 12.33, 17.9], [2.88, 10.3, 18.37], [2.88, 5.14, 18.71], [0.96, 8.61, 19.17], [2.88, 14.96, 19.4], [0.96, 2.4, 19.86], [0.96, 13.26, 20.19], [2.88, 11.23, 20.66], [0.96, 4.71, 20.74], [0.96, 8.98, 21.67], [2.88, 7.32, 21.81], [2.88, 1.44, 22.13], [2.88, 3.95, 22.45], [2.88, 14.38, 22.78], [0.96, 1.33, 23.8], [0.96, 11.76, 24.12], [0.96, 14.27, 24.45], [0.96, 8.39, 24.77], [2.88, 6.73, 24.91], [2.9, 10.98, 25.69], [0.98, 4.32, 26.01], [2.89, 2.32, 26.43], [2.83, 13.18, 26.9], [1.0, 0.62, 27.38], [2.89, 6.92, 27.49], [0.87, 10.39, 27.83], [0.98, 5.3, 28.26], [2.94, 3.26, 28.76], [0.88, 12.74, 28.66], [0.99, 0.96, 29.86], [2.98, 15.42, 30.14], [2.84, 9.16, 29.71], [2.98, 11.63, 30.62], [0.95, 8.37, 31.07], [6.72, 14.32, 6.79], [4.8, 11.51, 8.11], [4.8, 14.0, 8.37], [4.79, 8.05, 8.51], [6.71, 6.46, 8.86], [6.73, 10.73, 9.8], [4.8, 4.13, 9.88], [6.72, 2.11, 10.36], [6.72, 12.97, 10.76], [4.8, 0.45, 11.15], [6.71, 6.79, 11.32], [4.8, 10.22, 11.89], [4.79, 5.09, 12.14], [6.72, 3.07, 12.62], [4.79, 12.54, 12.72], [4.8, 0.81, 13.66], [6.72, 15.17, 13.8], [6.72, 9.3, 14.12], [6.72, 11.8, 14.44], [6.72, 6.21, 14.77], [4.8, 9.19, 15.79], [4.8, 3.59, 16.11], [4.8, 6.1, 16.44], [4.8, 0.22, 16.76], [6.72, 14.58, 16.9], [6.72, 2.83, 17.82], [4.8, 12.33, 17.9], [6.72, 10.3, 18.37], [6.72, 5.14, 18.71], [4.8, 8.61, 19.17], [6.72, 14.96, 19.4], [4.8, 2.4, 19.86], [4.8, 13.26, 20.19], [6.72, 11.23, 20.66], [4.8, 4.71, 20.74], [4.8, 8.98, 21.67], [6.72, 7.32, 21.81], [6.72, 1.44, 22.13], [6.72, 3.95, 22.45], [6.72, 14.38, 22.78], [4.8, 1.33, 23.8], [4.8, 11.76, 24.12], [4.8, 14.27, 24.45], [4.8, 8.39, 24.77], [6.72, 6.73, 24.91], [6.71, 10.94, 25.81], [4.83, 4.3, 25.99], [6.78, 2.34, 26.42], [6.76, 13.22, 26.86], [4.82, 0.59, 27.22], [6.75, 6.94, 27.48], [4.82, 10.44, 27.73], [4.82, 5.19, 28.26], [6.72, 3.25, 28.76], [4.73, 12.58, 28.99], [4.85, 1.12, 29.6], [6.73, 15.41, 30.08], [6.8, 9.29, 29.58], [6.71, 11.6, 30.51], [4.52, 8.05, 31.15], [1.06, 5.12, 53.69], [6.51, 2.45, 52.26], [2.66, 2.45, 52.22], [6.88, 5.11, 52.26], [4.55, 5.11, 50.75], [0.77, 5.11, 50.29], [2.82, 2.44, 48.67], [6.66, 2.44, 48.67], [2.82, 5.11, 48.67], [0.91, 5.11, 46.86], [4.74, 5.11, 46.86], [6.66, 2.44, 45.04], [2.82, 2.44, 45.04], [6.66, 5.11, 45.04], [4.74, 5.11, 43.22], [0.91, 5.11, 43.22], [2.82, 2.44, 41.4], [6.66, 2.44, 41.4], [2.82, 5.11, 41.4], [0.91, 5.11, 39.59], [4.74, 5.11, 39.59], [6.68, 2.45, 37.7], [2.74, 2.46, 37.83], [6.64, 5.11, 37.88], [4.61, 5.24, 36.08], [0.78, 5.14, 35.58], [2.8, 2.43, 34.16], [6.45, 2.46, 34.19], [3.03, 5.14, 34.16], [4.87, 5.3, 32.62], [1.06, 10.46, 53.69], [6.51, 7.79, 52.26], [2.66, 7.79, 52.22], [6.88, 10.45, 52.26], [4.55, 10.45, 50.75], [0.77, 10.45, 50.29], [2.82, 7.78, 48.67], [6.66, 7.78, 48.67], [2.82, 10.45, 48.67], [0.91, 10.45, 46.86], [4.74, 10.45, 46.86], [6.66, 7.78, 45.04], [2.82, 7.78, 45.04], [6.66, 10.45, 45.04], [4.74, 10.45, 43.22], [0.91, 10.45, 43.22], [2.82, 7.78, 41.4], [6.66, 7.78, 41.4], [2.82, 10.45, 41.4], [0.91, 10.45, 39.59], [4.74, 10.45, 39.59], [6.74, 7.77, 37.84], [2.74, 7.79, 37.88], [6.66, 10.46, 37.91], [4.56, 10.44, 36.16], [0.74, 10.43, 35.78], [2.54, 7.95, 33.82], [6.52, 7.81, 34.49], [2.95, 10.48, 34.3], [4.98, 10.5, 32.78], [1.06, 15.8, 53.69], [6.51, 13.13, 52.26], [2.66, 13.13, 52.22], [6.88, 15.79, 52.26], [4.55, 15.8, 50.75], [0.77, 15.8, 50.29], [2.82, 13.13, 48.67], [6.66, 13.13, 48.67], [2.82, 15.8, 48.67], [0.91, 15.8, 46.86], [4.74, 15.8, 46.86], [6.66, 13.13, 45.04], [2.82, 13.13, 45.04], [6.66, 15.8, 45.04], [4.74, 15.8, 43.22], [0.91, 15.8, 43.22], [2.82, 13.13, 41.4], [6.66, 13.13, 41.4], [2.82, 15.8, 41.4], [0.91, 15.8, 39.59], [4.74, 15.8, 39.59], [6.74, 13.13, 37.82], [2.72, 13.11, 37.88], [6.64, 15.8, 37.88], [4.56, 15.67, 36.13], [0.75, 15.79, 35.61], [2.48, 12.98, 33.89], [6.48, 13.12, 34.44], [2.97, 15.77, 34.27], [4.89, 15.64, 32.71]], "relaxed_positions_A": [[2.88, 14.32, 6.79], [0.96, 11.51, 8.11], [0.96, 14.0, 8.37], [0.95, 8.05, 8.51], [2.87, 6.46, 8.86], [2.89, 10.73, 9.8], [0.96, 4.13, 9.88], [2.88, 2.11, 10.36], [2.88, 12.97, 10.76], [0.96, 0.45, 11.15], [2.87, 6.79, 11.32], [0.96, 10.22, 11.89], [0.95, 5.09, 12.14], [2.88, 3.07, 12.62], [0.96, 12.54, 12.72], [0.96, 0.81, 13.66], [2.88, 15.17, 13.8], [2.88, 9.3, 14.12], [2.88, 11.8, 14.44], [2.88, 6.21, 14.77], [0.96, 9.19, 15.79], [0.96, 3.59, 16.11], [0.96, 6.1, 16.44], [0.96, 0.22, 16.76], [2.88, 14.58, 16.9], [2.88, 2.83, 17.82], [0.96, 12.33, 17.9], [2.88, 10.3, 18.37], [2.88, 5.14, 18.71], [0.96, 8.61, 19.17], [2.88, 14.96, 19.4], [0.96, 2.4, 19.86], [0.96, 13.26, 20.19], [2.88, 11.23, 20.66], [0.96, 4.71, 20.74], [0.96, 8.98, 21.67], [2.88, 7.32, 21.81], [2.88, 1.44, 22.13], [2.88, 3.95, 22.45], [2.88, 14.38, 22.78], [0.96, 1.33, 23.8], [0.96, 11.76, 24.12], [0.96, 14.27, 24.45], [0.96, 8.39, 24.77], [2.88, 6.73, 24.91], [2.95, 11.0, 25.71], [0.91, 4.5, 25.78], [2.77, 2.75, 26.48], [2.86, 13.2, 26.81], [0.93, 0.57, 27.49], [2.96, 7.02, 27.42], [0.85, 10.34, 27.85], [1.4, 4.78, 28.18], [3.2, 3.13, 30.61], [0.62, 12.87, 28.96], [0.91, 0.71, 30.03], [3.07, 15.47, 30.18], [2.83, 9.1, 29.74], [2.99, 11.58, 30.7], [0.9, 8.33, 31.05], [6.72, 14.32, 6.79], [4.8, 11.51, 8.11], [4.8, 14.0, 8.37], [4.79, 8.05, 8.51], [6.71, 6.46, 8.86], [6.73, 10.73, 9.8], [4.8, 4.13, 9.88], [6.72, 2.11, 10.36], [6.72, 12.97, 10.76], [4.8, 0.45, 11.15], [6.71, 6.79, 11.32], [4.8, 10.22, 11.89], [4.79, 5.09, 12.14], [6.72, 3.07, 12.62], [4.79, 12.54, 12.72], [4.8, 0.81, 13.66], [6.72, 15.17, 13.8], [6.72, 9.3, 14.12], [6.72, 11.8, 14.44], [6.72, 6.21, 14.77], [4.8, 9.19, 15.79], [4.8, 3.59, 16.11], [4.8, 6.1, 16.44], [4.8, 0.22, 16.76], [6.72, 14.58, 16.9], [6.72, 2.83, 17.82], [4.8, 12.33, 17.9], [6.72, 10.3, 18.37], [6.72, 5.14, 18.71], [4.8, 8.61, 19.17], [6.72, 14.96, 19.4], [4.8, 2.4, 19.86], [4.8, 13.26, 20.19], [6.72, 11.23, 20.66], [4.8, 4.71, 20.74], [4.8, 8.98, 21.67], [6.72, 7.32, 21.81], [6.72, 1.44, 22.13], [6.72, 3.95, 22.45], [6.72, 14.38, 22.78], [4.8, 1.33, 23.8], [4.8, 11.76, 24.12], [4.8, 14.27, 24.45], [4.8, 8.39, 24.77], [6.72, 6.73, 24.91], [6.77, 10.94, 25.92], [4.79, 4.37, 25.99], [6.71, 2.1, 26.67], [6.73, 13.24, 26.9], [4.66, 0.9, 27.52], [6.79, 7.03, 27.43], [4.76, 10.44, 27.71], [4.96, 5.55, 28.15], [6.89, 3.36, 28.79], [4.52, 12.61, 28.88], [4.74, 1.41, 29.99], [7.1, 14.82, 30.29], [6.86, 9.26, 29.48], [6.69, 11.62, 30.47], [4.45, 7.91, 31.18], [1.06, 5.0, 53.58], [6.51, 2.33, 52.15], [2.66, 2.33, 52.1], [6.88, 5.0, 52.15], [4.55, 5.0, 50.64], [0.77, 5.0, 50.18], [2.83, 2.33, 48.56], [6.66, 2.33, 48.56], [2.83, 5.0, 48.56], [0.91, 5.0, 46.75], [4.75, 5.0, 46.75], [6.66, 2.33, 44.93], [2.83, 2.33, 44.93], [6.66, 5.0, 44.93], [4.75, 5.0, 43.11], [0.91, 5.0, 43.11], [2.83, 2.33, 41.29], [6.66, 2.33, 41.29], [2.83, 5.0, 41.29], [0.91, 5.0, 39.48], [4.75, 5.0, 39.48], [6.69, 2.34, 37.61], [2.78, 2.34, 37.68], [6.65, 4.98, 37.73], [4.63, 5.05, 35.91], [0.81, 5.0, 35.5], [2.74, 2.33, 33.75], [6.48, 2.3, 34.03], [3.0, 5.02, 34.06], [4.77, 5.08, 32.37], [1.06, 10.34, 53.58], [6.51, 7.68, 52.15], [2.66, 7.68, 52.1], [6.88, 10.34, 52.15], [4.55, 10.34, 50.64], [0.77, 10.34, 50.18], [2.83, 7.67, 48.56], [6.66, 7.67, 48.56], [2.83, 10.34, 48.56], [0.91, 10.34, 46.75], [4.75, 10.34, 46.75], [6.66, 7.67, 44.93], [2.83, 7.67, 44.93], [6.66, 10.34, 44.93], [4.75, 10.34, 43.11], [0.91, 10.34, 43.11], [2.83, 7.67, 41.29], [6.66, 7.67, 41.29], [2.83, 10.34, 41.29], [0.91, 10.34, 39.48], [4.75, 10.34, 39.48], [6.72, 7.65, 37.72], [2.78, 7.67, 37.74], [6.67, 10.34, 37.77], [4.59, 10.35, 36.06], [0.75, 10.31, 35.67], [2.6, 7.77, 33.79], [6.52, 7.66, 34.34], [2.99, 10.37, 34.22], [4.98, 10.39, 32.7], [1.06, 15.69, 53.58], [6.51, 13.02, 52.15], [2.66, 13.02, 52.1], [6.88, 15.68, 52.15], [4.55, 15.68, 50.64], [0.77, 15.68, 50.18], [2.83, 13.01, 48.56], [6.66, 13.01, 48.56], [2.83, 15.68, 48.56], [0.91, 15.68, 46.75], [4.75, 15.68, 46.75], [6.66, 13.01, 44.93], [2.83, 13.01, 44.93], [6.66, 15.68, 44.93], [4.75, 15.68, 43.11], [0.91, 15.68, 43.11], [2.83, 13.01, 41.29], [6.66, 13.01, 41.29], [2.83, 15.68, 41.29], [0.91, 15.68, 39.48], [4.75, 15.68, 39.48], [6.73, 13.03, 37.72], [2.76, 13.01, 37.75], [6.66, 15.7, 37.74], [4.59, 15.64, 36.01], [0.79, 15.7, 35.55], [2.51, 12.91, 33.84], [6.5, 12.98, 34.35], [3.0, 15.6, 34.15], [4.97, 15.42, 32.63]], "largest_force_eV_per_A": 0.032}, "notes_on_the_results": {"warnings": ["Sr₃BiN's bare levels, and so the dipole, are those of its partly filled plane, and may be far from a real surface's. So may the line-up, where the crystals hardly bond.", "In r²SCAN's narrower gaps the two crystals' bands overlap, so charge that passes between them may make the offsets too small.", "The joined cell has rearranged, moving an atom of S in Sb₂S₃ by 2.0 Å, and another search could end elsewhere.", "The crystals have begun to react or mix, and the values include that. These atoms have lost at least half of their shortest bonds to their own crystal, and are bonded to the other: 1 S of Sb₂S₃ (from Sb to Sr).", "The comparison with measurements had no search of the whole zone, and took every spin–orbit shift from r²SCAN, so it doesn't test how the edges of Sr₃BiN are found here."]}, "run_times": ["structure search with the learned potential PET-MAD and D3 (210 atoms): 415 s on 16 vCPUs (AMD EPYC).", "r²SCAN+rVV10 potentials and edges of a bulk crystal in our DFT code, 2 runs (5 to 20 atoms): 5 to 6 s each on 16 vCPUs (AMD EPYC).", "HSE06 band edges of a bulk crystal in our DFT code, 2 runs (5 to 20 atoms): 6 to 18 s each on 16 vCPUs (AMD EPYC).", "r²SCAN+rVV10 relaxation of a slab in our DFT code, 4 runs (90 to 210 atoms): 101 to 4,093 s each on 16 vCPUs (AMD EPYC, Intel Xeon).", "r²SCAN+rVV10 single point of a slab in our DFT code (210 atoms): 503 s on 60 vCPUs (Intel Xeon).", "r²SCAN+rVV10 single point of a slab in our DFT code, 2 runs (90 to 120 atoms): 116 to 150 s each on 16 vCPUs (AMD EPYC, Intel Xeon).", "HSE06 band edges of Sb₂S₃, at listed points and over the zone, in our DFT code (20 atoms): 21 s on 16 vCPUs (AMD EPYC).", "HSE06 band edges of Sr₃BiN, at listed points and over the zone, in our DFT code (5 atoms): 8 s on 16 vCPUs (AMD EPYC).", "HSE06 band edges of Sr₃BiN over the zone, without and with spin–orbit coupling, each started from r²SCAN, in our DFT code (5 atoms): 65 s on 16 vCPUs (Intel Xeon)."]}